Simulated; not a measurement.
{"formula": "LaAuAl4Si2", "space_group": "R-3m", "property": "Bader charges", "method": {"name": "r²SCAN, with Bader's analysis of the density", "program": "our DFT code", "known_error": "In our tests on over 100 crystals, our DFT code's and VASP's mean charges of an element differed by 0.01 e in the median, and by about 0.3 e at most, in perchlorates, where our DFT code's match a calculation with all the electrons."}, "notes": ["Sites are numbered by element in the order of the structure's list, and are given only where an element's atoms differ by 0.05 e or more.", "A Bader charge is not an oxidation state: in a salt it's usually smaller, and in an alloy it also counts how the atoms share the space.", "Our own script averages the atoms' charges, and gives any maximum of the density on a bond between two like atoms of a non-metal or metalloid to those atoms.", "Electrons between the atoms, as in an electride, count as an atom's unless the density has a maximum there.", "The values leave out spin–orbit coupling."], "values": {"mean_charges_e": {"La": 1.45, "Au": -3.94, "Al": 1.85, "Si": -2.45}, "charges_of_unlike_sites_e": {"Al1": 1.91, "Al2": 1.78}, "mean_basin_volumes_Å3": {"La": 23.3, "Au": 38.7, "Al": 8.2, "Si": 34.3}}, "structure": {"cell": {"a": 4.216, "c": 31.844}, "sites": [["La", "3a", 0, 0, 0], ["Au", "3b", 0, 0, 0.5], ["Al", "6c", 0, 0, 0.1922], ["Al", "6c", 0, 0, 0.4183], ["Si", "6c", 0, 0, 0.2729]], "relaxed_in": "r²SCAN", "starting_structure": "a guess, made by putting other elements into another crystal's structure, and relaxing or resizing it with learned potentials"}, "ground_state": {"method": "r²SCAN", "program": "our DFT code", "energy_above_hull_meV_per_atom": 0, "magnetic_order": "none"}, "run_times": {"this_property": ["Our DFT code, r²SCAN single point with Bader charges (8 atoms, 675 k-points): 17 s on 4 vCPUs (AMD EPYC)."]}}